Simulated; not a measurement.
{"title": "Diffusion of Ar through CoSi, as an interstitial", "series": ["Ar in silicides, between the sites", "Light impurities in CoSi, between the sites"], "method": "Plane-wave PAW DFT in VASP 6.6.1, in a neutral periodic cell of the ideal crystal, of fixed size, with no spin–orbit coupling. The supercells have no spin, though PBEsol tested the guest's main structures for a moment. The learned potentials PET-OMat-S 1.0 and PET-MAD-S 1.6 proposed structures and shaped the optimiser's steps, and give none of the values. r²SCAN relaxed them with quicker settings: a coarse 2×2×2 k-mesh, a smearing of 0.2 eV, a cutoff of 400 eV, and softer PAW datasets, some with fewer semicore shells. Those also gave the guest's force constants, by central differences with the host held still. Its final energies are single points at 500 eV, with the recommended or harder datasets, on a 5×5×5 mesh in the coarse mesh's density (Harris's energy), extrapolated from a smearing of 0.1 eV to none. For those each structure was given any symmetry that it had within 0.1 Å, and stretched to those datasets' lattice, which was relaxed at 800 eV. r²SCAN+rVV10, PBEsol and RPBE gave single points at those structures on the coarse mesh, stretched to each one's own lattice (for r²SCAN+rVV10 only to first order, by the pressure), and take r²SCAN's correction for the mesh and its force constants. Each relaxed its own gases and elements.", "search": "Between them the potentials found 26 forms and tried 100 paths. r²SCAN's runs on those that could matter numbered 42 for single points, 4 for relaxations and 10 for searches for saddles. Each new saddle that converged was followed down to its ends. Twenty random cases were searched again, harder and from another seed but with the same potentials. They gave no path that was over 0.02 eV (1%) lower. The guest may push out a host atom that stays near, but the crystal has no other defect. In a real film, grain boundaries are often much faster than the lattice.", "definitions": "A migration barrier is the highest saddle of the lowest path found on which the guest can travel without end in those directions, over its lowest form. Directions are on the conventional cell's three axes. The diffusivity is a lone interstitial's, from harmonic transition-state theory for each hop found, summed over the crystal's network of them. It counts only the guest's own vibrations, and leaves out the host's, tunnelling, recrossing, expansion, melting and changes of phase. The theory fails where a barrier is under a few kT, and an error of 0.1 eV is 0.75 decades at 400 °C. The activation energy and D₀ are those of the tangent to ln D against 1/kT. The permeability is the interstitials' steady flux times a film's thickness, with 1 bar of each named gas on one side and no guest on the other. It assumes a dilute solution, surfaces in equilibrium with the gases, and that no compound of the guest forms, so under a reactive gas it's only a coefficient, to be scaled down to the guest's real activity. A relaxation volume is the defect's swelling of the crystal at a fixed shape: the rise in the cell's pressure times its volume, over the bulk modulus for an even scaling of the perfect crystal. A free crystal's can differ much where the crystal is anisotropic or its atoms shift under pressure, and a small one even in sign. The strain energy is roughly what the even swelling would release, and hasn't been taken off.", "known_errors": "We found no sound measurement for this sort of guest and host, so these values are unchecked. In tests, a still finer mesh moved barriers by up to 0.04 eV (3%) in eight cases, harder datasets at 600 eV by up to 0.01 eV (1%) in six, and a self-consistent density by as much in five. The fine mesh's own correction can be 0.2 eV (about 10%), so the path that the coarse one chose may not be quite the lowest. The cell's size wasn't tested. Relaxation volumes come from the coarse mesh, and were up to 12% off for five interstitials, and probably about 20% for copper's vacancy, though one doubtful test gave 50%. A hop that seemed to lie well under the highest had only one single point, which can miss its top.", "doubts": ["Some of these results are doubtful; see the notes after them."], "host": {"name": "CoSi", "structure": "FeSi type", "space_group": "P2_13 (198)", "r²SCAN lattice constants, Å": [4.384, 4.384, 4.384], "r²SCAN bulk modulus, under a uniform stretch with no relaxation, GPa": 252, "supercell": "128 sites, about 12 Å or more from their images", "formation energy, eV per atom": {"r²SCAN": -0.51, "r²SCAN+rVV10": -0.53, "PBEsol": -0.74, "RPBE": -0.56}, "r²SCAN mean Bader charges, e": {"Co": -0.54, "Si": 0.54}}, "traps": "In r²SCAN, the Co vacancy binds this guest by 4.75 eV. In r²SCAN, the Si vacancy binds this guest by 7.39 eV. With vacancies in equilibrium, r²SCAN has at most about 10^-35 of the guests as interstitials at 400 °C. So a measured diffusivity would be that much lower, unless the guest moves faster with vacancies, which wasn't calculated. Such traps lower the effective diffusivity, but not the steady permeation by interstitials.", "values": {"migration barrier in all three dimensions, eV": {"static": {"r²SCAN": 0.69, "r²SCAN+rVV10": 0.68, "PBEsol": 0.65, "RPBE": 0.69}, "with zero-point energies": {"r²SCAN": 0.68, "r²SCAN+rVV10": 0.67, "PBEsol": 0.63, "RPBE": 0.68}}, "agreement": "r²SCAN, r²SCAN+rVV10, PBEsol and RPBE put the lowest static barrier from 0.65 to 0.69 eV, a spread of 6% of r²SCAN's value.", "diffusivity": {"log₁₀ D, with D in m²/s": {"100 °C": {"r²SCAN": -16.2, "r²SCAN+rVV10": -16.2, "PBEsol": -15.6, "RPBE": -16.4}, "400 °C": {"r²SCAN": -12.3, "r²SCAN+rVV10": -12.2, "PBEsol": -11.7, "RPBE": -12.4}, "800 °C": {"r²SCAN": -10.5, "r²SCAN+rVV10": -10.4, "PBEsol": -10.0, "RPBE": -10.6}}, "activation energy at 400 °C, eV": {"r²SCAN": 0.64, "r²SCAN+rVV10": 0.64, "PBEsol": 0.64, "RPBE": 0.65}, "log₁₀ D₀ at 400 °C, with D₀ in m²/s": {"r²SCAN": -7.5, "r²SCAN+rVV10": -7.4, "PBEsol": -6.9, "RPBE": -7.5}}, "log₁₀ of the permeability, in atoms m⁻¹ s⁻¹": {"under Ar": {"100 °C": {"r²SCAN": -196.4, "r²SCAN+rVV10": -195.6, "PBEsol": -183.2, "RPBE": -184.1}, "400 °C": {"r²SCAN": -102.2, "r²SCAN+rVV10": -101.7, "PBEsol": -94.6, "RPBE": -95.5}, "800 °C": {"r²SCAN": -58.6, "r²SCAN+rVV10": -58.2, "PBEsol": -53.7, "RPBE": -54.4}}}}, "the lowest form, in r²SCAN": {"form": "The guest is on a site of Co, 0.54 Å from its centre. Site with no atom of its own within 0.7 Å: Si (2.2 Å from the guest). An atom of Co (2.0 Å from the guest) lies off the sites, or shares one. An atom of Si (2.8 Å from the guest) lies off the sites, or shares one.", "guest's nearest atoms' distances, Å": {"Co": [2.03, 2.49], "Si": [2.39, 2.43, 2.61, 2.63]}, "guest's Bader charge, e": -0.3, "guest's Bader volume, Å³": 12.6, "quanta of the guest's vibrations, meV": [29, 33, 44], "relaxation volume, Å³": 30.8, "strain energy of the fixed cell, eV": 0.55, "atoms around the guest (x y z from it, Å)": "Co 0.44 1.55 1.24; Si 0.29 0.94 -2.18; Si -2.35 -0.18 -0.59; Co -0.69 -1.56 -1.82; Si -0.57 -2.52 0.40; Si 2.60 -0.17 -0.41; Si -1.12 2.51 0.40; Co -2.04 0.72 1.77; Co 1.78 2.06 -0.60; Si 1.59 -1.53 1.73; Si 0.17 0.40 2.88; Co 1.57 -2.41 -0.47; Co -0.67 -1.59 2.61; Co 2.60 0.64 1.72; Co -1.95 0.70 -2.68; Si 1.57 -1.53 -2.60"}, "the highest saddle for travel in all three dimensions, in r²SCAN": {"on a hop in which": "the guest moves 1.71 Å", "form": "The guest lies 1.07 Å from the nearest site, which is one of Si. Site with no atom of its own within 0.7 Å: Si (1.1 Å from the guest). An atom of Si (2.1 Å from the guest) lies off the sites, or shares one.", "guest's nearest atoms' distances, Å": {"Co": [1.97, 2.33, 2.5], "Si": [2.15, 2.45, 2.46]}, "guest's Bader charge, e": -0.44, "guest's Bader volume, Å³": 12.3, "quanta of the guest's vibrations across the path, meV": [32, 55], "relaxation volume, Å³": 29.7, "strain energy of the fixed cell, eV": 0.51, "atoms around the guest (x y z from it, Å)": "Co 1.09 -1.61 0.32; Si -0.70 1.99 0.39; Co -1.66 -0.32 1.61; Si 0.75 -0.25 -2.32; Si -1.91 -1.26 -0.89; Co 2.13 1.05 -0.79; Si 0.71 -0.42 2.49; Co -2.51 1.09 -0.71; Co -0.23 2.01 -2.01; Co -0.19 -2.42 -1.96; Co -0.19 1.90 2.49; Si 2.05 1.85 1.50; Si 2.95 -1.12 -0.70; Co -1.50 -0.29 -2.92; Co 2.93 -0.29 1.51; Si -0.17 -3.39 0.15; Co 0.87 3.32 0.19; Co -0.22 -2.48 2.42"}, "path": {"about": "These hops can be repeated without end, with any steps between forms that differ by under 0.35 Å, which are taken to have no barrier and aren't listed. Energies here are r²SCAN's with the quicker settings, which can be 0.1 eV or more off, over form A, which is the lowest. A form with no energy wasn't fully relaxed in DFT, and its shape may be a learned potential's.", "forms": {"A": {"energy, eV": 0.0, "form": "The guest is on a site of Co, 0.54 Å from its centre. Site with no atom of its own within 0.7 Å: Si (2.2 Å from the guest). An atom of Co (2.0 Å from the guest) lies off the sites, or shares one. An atom of Si (2.8 Å from the guest) lies off the sites, or shares one.", "guest's nearest atoms' distances, Å": {"Co": [2.03, 2.49], "Si": [2.39, 2.43, 2.61, 2.63]}}, "B": {"energy, eV": 0.07, "form": "The guest lies 1.16 Å from the nearest site, which is one of Si. Site with no atom of its own within 0.7 Å: Si (1.2 Å from the guest). An atom of Si (2.2 Å from the guest) lies off the sites, or shares one.", "guest's nearest atoms' distances, Å": {"Co": [1.98, 2.04], "Si": [2.17, 2.29]}}, "C": {"energy, eV": null, "form": "The guest lies 1.64 Å from the nearest site, which is one of Co.", "guest's nearest atoms' distances, Å": {"Co": [2.05, 2.05, 2.05], "Si": [2.45, 2.45, 2.45, 2.46]}}}, "hops": [{"from": "A", "to": "B", "in which": "an atom of Co moves 1.86 Å and the guest moves 1.09 Å", "top, eV": 0.38}, {"from": "B", "to": "C", "in which": "the guest moves 1.36 Å", "top, eV": 0.66}, {"from": "C", "to": "B", "in which": "the guest moves 1.36 Å", "top, eV": 0.66}, {"from": "B", "to": "B", "in which": "the guest moves 1.71 Å", "top, eV": 0.72}, {"from": "B", "to": "A", "in which": "an atom of Co moves 1.86 Å and the guest moves 1.09 Å", "top, eV": 0.38}]}, "notes_on_the_results": {"doubts": ["The fixed cell holds 0.55 eV of strain with the lowest interstitial, and in a larger one its energy would probably be lower by half of that or more.", "The fixed cell holds 0.51 eV of strain with the highest saddle, and in a larger one its energy would probably be lower by half of that or more."]}, "run_times": ["a perfect crystal, relaxed in r²SCAN in VASP, 4 runs (2 to 8 atoms): 74 to 259 s each on 32 vCPUs (AMD EPYC, Intel Xeon).", "a perfect crystal, relaxed in PBEsol in VASP, 3 runs (2 to 8 atoms): 35 to 140 s each on 32 vCPUs (AMD EPYC, Intel Xeon).", "a perfect crystal, relaxed in RPBE in VASP, 3 runs (2 to 8 atoms): 33 to 172 s each on 32 vCPUs (AMD EPYC, Intel Xeon).", "a perfect crystal, relaxed in r²SCAN+rVV10 in VASP, 3 runs (2 to 8 atoms): 77 to 322 s each on 32 vCPUs (AMD EPYC, Intel Xeon).", "a reference gas, relaxed in r²SCAN in VASP, with its vibrations (1 atoms): 55 s on 16 vCPUs (AMD EPYC).", "a reference gas, relaxed in PBEsol in VASP, with its vibrations (1 atoms): 25 s on 16 vCPUs (Intel Xeon).", "a reference gas, relaxed in RPBE in VASP, with its vibrations (1 atoms): 31 s on 16 vCPUs (AMD EPYC).", "a reference gas, relaxed in r²SCAN+rVV10 in VASP, with its vibrations (1 atoms): 80 s on 16 vCPUs (Intel Xeon).", "single points in r²SCAN and r²SCAN+rVV10 in VASP, with Bader charges by critic2, and r²SCAN's levels on the fine mesh, 8 runs (128 to 129 atoms): 3,190 to 11,777 s each on 32 vCPUs (AMD EPYC, Intel Xeon).", "a PBEsol single point in VASP, on the coarse mesh, 8 runs (128 to 129 atoms): 638 to 1,099 s each on 16 vCPUs (AMD EPYC, Intel Xeon).", "a RPBE single point in VASP, on the coarse mesh, 8 runs (128 to 129 atoms): 1,038 to 1,314 s each on 16 vCPUs (AMD EPYC, Intel Xeon).", "a search for forms and paths with the learned potential PET-OMat-S 1.0, which only proposes structures (129 atoms): 480 s on 8 vCPUs (Intel Xeon).", "a search for forms and paths with the learned potential PET-MAD-S 1.6, which only proposes structures (129 atoms): 1,301 s on 8 vCPUs (AMD EPYC).", "the choice of the next runs, with any further paths from the learned potential PET-OMat-S 1.0, 13 runs: 2 to 183 s each on 4 vCPUs (AMD EPYC, Intel Xeon).", "a r²SCAN single point in VASP, to screen a proposed structure, 42 runs (129 atoms): 876 to 2,335 s each on 16 vCPUs (AMD EPYC, Intel Xeon).", "a r²SCAN relaxation in VASP, with the guest's force constants, 4 runs (129 atoms): 3,747 to 5,677 s each on 32 vCPUs (AMD EPYC, Intel Xeon).", "a r²SCAN search for a saddle in VASP, with the guest's force constants and a descent to its ends, 10 runs (129 atoms): 5,482 to 27,547 s each on 32 vCPUs (AMD EPYC, Intel Xeon).", "PBEsol single points in VASP, with and without spin, 2 runs (129 atoms): 1,854 to 3,095 s each on 16 vCPUs (Intel Xeon)."]}